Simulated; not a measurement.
{"series": "Local modes of an interstitial H paired with another defect, in bulk 2H-MoS₂", "what_changes": "the partner, with the pair's charge", "about": "These values are gathered from the members' own records, and the series may have further members that aren't given here. A pair of members is compared in the methods that have both. The methods disagree on it if two put it in opposite orders, each by more than any stated margin, and it's otherwise too close to tell if one is within that margin. Signs are counted likewise. A percentage is null where the mean size is within the margin. Agreement between methods doesn't show that they're right.", "quantities": [{"quantity": "the harmonic wavenumber of the highest local vibrational mode of the defect's light atoms and their neighbours, in cm⁻¹", "methods_and_checks": ["Plane-wave PAW DFT in VASP, by finite displacements, in cells of 64 to 224 sites. Each method relaxes the defect itself, on one fixed lattice. A mode counts as local only outside the host's phonon bands, so a defect with none may still vibrate faster than one whose mode lies in a gap between them. Another method's value is for the mode that is highest in r²SCAN, though it may not be that method's own highest. It's r²SCAN's value times their ratio, which may be from a smaller cell or fewer k-points. A small v is a vacancy. For modes of H, r²SCAN passed a check against 43 measured lines, mostly stretches, in Si, Ge, III–V and II–VI compounds and oxides. Taking the anharmonic fundamental where one is given, it was 3.3% off on average and 12% at worst, and its changes between defects in one host were 15% off, with the right sign in all 61 that were over 3%. Ten of those stretches have only a harmonic value, which was 5% too high on average. With the same anharmonic shifts, HSE06 was about 4% off (mostly too high), PBEsol 6% (mostly too low) and RPBE 3%."], "members": [{"member": "v_Mo–H_i(-3)", "note": "In r²SCAN it lies 438% above the host's phonon bands. The light atom with the largest share is H (97%), which is nearest to S at 1.35 Å. Its form may be metastable in r²SCAN.", "r²SCAN": 2558.0, "HSE06": 2601.0, "PBEsol": 2390.0, "RPBE": 2484.0}, {"member": "v_S–H_i(+1)", "note": "In r²SCAN it lies 122% above the host's phonon bands. The light atom with the largest share is H (99%), which is nearest to Mo at 2.04 Å and Mo at 2.05 Å.", "r²SCAN": 1056.0, "HSE06": 1075.0, "PBEsol": 1019.0, "RPBE": 1036.0}, {"member": "v_S–H_i(-1)", "note": "In r²SCAN it lies 135% above the host's phonon bands. The light atom with the largest share is H (99%), which is nearest to Mo at 2.04 Å and Mo at 2.04 Å.", "r²SCAN": 1119.0, "HSE06": 1125.0, "PBEsol": 1082.0, "RPBE": 1090.0}, {"member": "H_i–H_i(0)", "note": "In r²SCAN it lies 762% above the host's phonon bands. The light atom with the largest share is H (50%), which is nearest to H at 0.75 Å.", "r²SCAN": 4102.0, "HSE06": 4162.0, "PBEsol": 3783.0, "RPBE": 4032.0}, {"member": "C_S–H_i(-1)", "note": "In r²SCAN it lies 550% above the host's phonon bands. The light atom with the largest share is H (92%), which is nearest to C at 1.09 Å.", "r²SCAN": 3093.0, "HSE06": 3131.0, "PBEsol": 2992.0, "RPBE": 3070.0}, {"member": "N_S–H_i(0)", "note": "In r²SCAN it lies 625% above the host's phonon bands. The light atom with the largest share is H (93%), which is nearest to N at 1.02 Å.", "r²SCAN": 3451.0, "HSE06": 3512.0, "PBEsol": 3348.0, "RPBE": 3418.0}, {"member": "O_S–H_i(+1)", "note": "In r²SCAN it lies 659% above the host's phonon bands. The light atom with the largest share is H (94%), which is nearest to O at 0.97 Å.", "r²SCAN": 3611.0, "HSE06": 3686.0, "PBEsol": 3460.0, "RPBE": 3548.0}, {"member": "O_S–H_i(0)", "note": "In r²SCAN it lies 645% above the host's phonon bands. The light atom with the largest share is H (94%), which is nearest to O at 0.97 Å.", "r²SCAN": 3546.0, "HSE06": 3702.0}, {"member": "F_S–H_i(-1)", "note": "In r²SCAN it lies 159% above the host's phonon bands. The light atom with the largest share is H (99%), which is nearest to Mo at 1.84 Å and Mo at 1.84 Å.", "r²SCAN": 1235.0, "HSE06": 1239.0, "PBEsol": 1179.0, "RPBE": 1200.0}, {"member": "F_S–H_i(0)", "note": "In r²SCAN it lies 342% above the host's phonon bands. The light atom with the largest share is H (99%), which is nearest to Mo at 1.64 Å and F at 1.73 Å.", "r²SCAN": 2102.0, "HSE06": 2122.0, "PBEsol": 1993.0, "RPBE": 2029.0}, {"member": "P_S–H_i(0)", "note": "In r²SCAN it lies 422% above the host's phonon bands. The light atom with the largest share is H (97%), which is nearest to P at 1.40 Å.", "r²SCAN": 2483.0, "HSE06": 2499.0, "PBEsol": 2332.0, "RPBE": 2419.0}, {"member": "Cl_S–H_i(-1)", "note": "In r²SCAN it lies 182% above the host's phonon bands. The light atom with the largest share is H (99%), which is nearest to Mo at 1.79 Å and Mo at 1.82 Å.", "r²SCAN": 1340.0, "HSE06": 1336.0, "PBEsol": 1302.0, "RPBE": 1325.0}, {"member": "Cl_S–H_i(0)", "note": "In r²SCAN it lies 348% above the host's phonon bands. The light atom with the largest share is H (99%), which is nearest to Mo at 1.62 Å and Cl at 1.86 Å.", "r²SCAN": 2134.0, "HSE06": 2182.0, "PBEsol": 2037.0, "RPBE": 2082.0}, {"member": "Ti_Mo–H_i(-1)", "note": "In r²SCAN it lies 432% above the host's phonon bands. The light atom with the largest share is H (97%), which is nearest to S at 1.35 Å. Its form may be metastable in r²SCAN.", "r²SCAN": 2532.0, "HSE06": 2580.0, "PBEsol": 2359.0, "RPBE": 2459.0}, {"member": "Se_S–H_i(+1)", "note": "In r²SCAN it lies 417% above the host's phonon bands. The light atom with the largest share is H (97%), which is nearest to S at 1.36 Å.", "r²SCAN": 2459.0, "HSE06": 2500.0, "PBEsol": 2279.0, "RPBE": 2385.0}, {"member": "Se_S–H_i(-1)", "note": "In r²SCAN it lies 273% above the host's phonon bands. The light atom with the largest share is H (98%), which is nearest to S at 1.44 Å.", "r²SCAN": 1777.0, "HSE06": 1949.0, "PBEsol": 1412.0, "RPBE": 1599.0}, {"member": "Se_S–H_i(0)", "note": "In r²SCAN it lies 337% above the host's phonon bands. The light atom with the largest share is H (98%), which is nearest to S at 1.40 Å.", "r²SCAN": 2079.0, "HSE06": 2235.0, "PBEsol": 1756.0, "RPBE": 1937.0}, {"member": "Nb_Mo–H_i(0)", "note": "In r²SCAN it lies 424% above the host's phonon bands. The light atom with the largest share is H (97%), which is nearest to S at 1.36 Å. Its form may be metastable in r²SCAN.", "r²SCAN": 2491.0, "HSE06": 2536.0, "PBEsol": 2304.0, "RPBE": 2412.0}, {"member": "Ta_Mo–H_i(0)", "note": "In r²SCAN it lies 228% above the host's phonon bands. The light atom with the largest share is H (100%), which is nearest to Mo at 1.83 Å and Mo at 1.83 Å.", "r²SCAN": 1562.0, "HSE06": 1572.0, "PBEsol": 1548.0, "RPBE": 1551.0}, {"member": "Re_Mo–H_i(0)", "note": "In r²SCAN it lies 358% above the host's phonon bands. The light atom with the largest share is H (98%), which is nearest to S at 1.39 Å.", "r²SCAN": 2179.0, "HSE06": 2302.0, "PBEsol": 1925.0, "RPBE": 2042.0}], "agreement": {"margin": 10.0, "all methods": {"on_each_member's_sign": {"agree": 20, "disagree": 0}, "on_each_pair's_order": {"agree": 182, "disagree": 7, "too_close_to_tell": 1}}, "HSE06 against r²SCAN": {"on_each_member's_sign": {"agree": 20, "disagree": 0}, "on_each_pair's_order": {"agree": 185, "disagree": 3, "too_close_to_tell": 2}, "mean_difference": 56.9, "mean_absolute_difference_as_percent_of_the_mean_size": 2.4, "mean_absolute_difference_in_changes_between_members_as_percent_of_their_mean_size": 5.7}, "PBEsol against r²SCAN": {"on_each_member's_sign": {"agree": 19, "disagree": 0}, "on_each_pair's_order": {"agree": 167, "disagree": 3, "too_close_to_tell": 1}, "mean_difference": -151.0, "mean_absolute_difference_as_percent_of_the_mean_size": 6.6, "mean_absolute_difference_in_changes_between_members_as_percent_of_their_mean_size": 12.1}, "RPBE against r²SCAN": {"on_each_member's_sign": {"agree": 19, "disagree": 0}, "on_each_pair's_order": {"agree": 169, "disagree": 1, "too_close_to_tell": 1}, "mean_difference": -65.5, "mean_absolute_difference_as_percent_of_the_mean_size": 2.9, "mean_absolute_difference_in_changes_between_members_as_percent_of_their_mean_size": 5.0}}}]}